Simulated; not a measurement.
{"series": "Adsorption of Hacac on hydroxylated HfO₂, beyond DFT", "what_changes": "its form and face", "about": "These values are gathered from the members' own records, and the series may have further members that aren't given here. A pair of members is compared in the methods that have both. The methods disagree on it if two put it in opposite orders, each by more than any stated margin, and it's otherwise too close to tell if one is within that margin. Signs are counted likewise. A percentage is null where the mean size is within the margin. Agreement between methods doesn't show that they're right.", "quantities": [{"quantity": "adsorption energy, in eV", "methods_and_checks": ["Plane-wave PAW DFT, with one adsorbate in a periodic slab's cell. A learned potential proposed the poses, r²SCAN+rVV10 relaxed the best, and the other functionals took its lowest structure, which they relaxed again on metals and left as it was elsewhere, so another form may be lower in them. Each value is for the lowest structure found in which the adsorbate stays whole, counted from the clean slab and the free adsorbate, and is negative for binding. A member that reacted in every start, or in effect in its lowest structure, is missing. Reactions weren't searched for and no barrier was calculated, so a member with no remark on a lower product may be only metastable too. Members can also differ in their cell, as each one's coverage shows, and unlike surfaces in their slab's thickness and in how fully they're ended. The methods beyond DFT are single points on r²SCAN+rVV10's structures. The RPA takes the whole slab and PBEsol's orbitals, and rSE adds renormalised single excitations. A CCSD(T)-corrected value is RPA+rSE's on the slab, or failing that r²SCAN+rVV10's, plus CCSD(T)'s difference from it on a capped cluster."], "members": [{"member": "hydroxylated monoclinic HfO₂(-111), with 2.3 terminal OH and 2.3 bridging OH per nm²", "note": "0.8 per nm²; O bonded to the surface's Hf at 2.09 Å, with 1 O–H bond of the slab opened; the search also met a lower product of a reaction, at -2.06 eV in r²SCAN+rVV10; in r²SCAN+rVV10 its class is unchecked against measurements; in RPA+rSE its class is unchecked against measurements", "RPA+rSE": -1.45, "RPA": -1.39, "r²SCAN+rVV10": -1.52, "rev-vdW-DF2": -1.12, "RPBE-D3": -0.76, "HSE06-D3": -1.59, "ωB97M-V": -1.68}, {"member": "hydroxylated monoclinic HfO₂(001), with 7.6 bridging OH per nm²", "note": "0.9 per nm²; O bonded to the surface's Hf at 2.29 Å, hydrogen-bonded; the search also met a lower product of a reaction, at -1.43 eV in r²SCAN+rVV10; in r²SCAN+rVV10 its class is unchecked against measurements; in RPA+rSE its class is unchecked against measurements", "RPA+rSE": -1.18, "RPA": -1.0, "r²SCAN+rVV10": -1.21, "rev-vdW-DF2": -0.98, "RPBE-D3": -0.91, "HSE06-D3": -1.19, "ωB97M-V": -1.25}, {"member": "amorphous HfO₂ with 6.7 OH per nm²", "note": "0.8 per nm²; O bonded to the surface's Hf at 2.37 Å, reaching below the outermost atoms; in r²SCAN+rVV10 its class is unchecked against measurements; in RPA+rSE its class is unchecked against measurements", "RPA+rSE": -1.41, "RPA": -1.17, "r²SCAN+rVV10": -1.41, "rev-vdW-DF2": -1.16, "RPBE-D3": -1.2, "HSE06-D3": -1.46, "ωB97M-V": -1.53}], "agreement": {"margin": 0.05, "all methods": {"on_each_member's_sign": {"agree": 3, "disagree": 0}, "on_each_pair's_order": {"agree": 1, "disagree": 2}}, "RPA against RPA+rSE": {"on_each_member's_sign": {"agree": 3, "disagree": 0}, "on_each_pair's_order": {"agree": 2, "disagree": 0, "too_close_to_tell": 1}, "mean_difference": 0.16, "mean_absolute_difference_as_percent_of_the_mean_size": 11.9, "mean_absolute_difference_in_changes_between_members_as_percent_of_their_mean_size": 66.7}, "r²SCAN+rVV10 against RPA+rSE": {"on_each_member's_sign": {"agree": 3, "disagree": 0}, "on_each_pair's_order": {"agree": 2, "disagree": 0, "too_close_to_tell": 1}, "mean_difference": -0.0333, "mean_absolute_difference_as_percent_of_the_mean_size": 2.5, "mean_absolute_difference_in_changes_between_members_as_percent_of_their_mean_size": 25.9}, "rev-vdW-DF2 against RPA+rSE": {"on_each_member's_sign": {"agree": 3, "disagree": 0}, "on_each_pair's_order": {"agree": 2, "disagree": 0, "too_close_to_tell": 1}, "mean_difference": 0.26, "mean_absolute_difference_as_percent_of_the_mean_size": 19.3, "mean_absolute_difference_in_changes_between_members_as_percent_of_their_mean_size": 48.1}, "RPBE-D3 against RPA+rSE": {"on_each_member's_sign": {"agree": 3, "disagree": 0}, "on_each_pair's_order": {"agree": 1, "disagree": 1, "too_close_to_tell": 1}, "mean_difference": 0.39, "mean_absolute_difference_as_percent_of_the_mean_size": 29.0, "mean_absolute_difference_in_changes_between_members_as_percent_of_their_mean_size": 177.8}, "HSE06-D3 against RPA+rSE": {"on_each_member's_sign": {"agree": 3, "disagree": 0}, "on_each_pair's_order": {"agree": 2, "disagree": 0, "too_close_to_tell": 1}, "mean_difference": -0.0667, "mean_absolute_difference_as_percent_of_the_mean_size": 5.0, "mean_absolute_difference_in_changes_between_members_as_percent_of_their_mean_size": 48.1}, "ωB97M-V against RPA+rSE": {"on_each_member's_sign": {"agree": 3, "disagree": 0}, "on_each_pair's_order": {"agree": 2, "disagree": 0, "too_close_to_tell": 1}, "mean_difference": -0.14, "mean_absolute_difference_as_percent_of_the_mean_size": 10.4, "mean_absolute_difference_in_changes_between_members_as_percent_of_their_mean_size": 59.3}}}]}